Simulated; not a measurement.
{"reaction": "SiHCl2CH2CH3 + Zn(C2H5)2 → SiHCl(CH2CH3)2 + Zn(C2H5)Cl", "what": "Exchange of ligands in the gas: Cl on Si changes places with C2H5 on the Zn of Zn(C2H5)2.", "about": "One reaction of two uncharged molecules in the gas. The first is a precursor for atomic layer or chemical vapour deposition, a fragment of one or the product of its earlier exchanges, and the other a co-reactant, etchant, by-product or radical that it may meet. Such reactions run where doses overlap, and are only analogues of those on a surface. The reaction was listed by rule, so the same pair may react faster in another way, and its molecules may never have been made. Each is taken as a monomer, though some, such as BH3 and many of Al's, dimerise. Formulas show which atoms are joined, and no multiple bonds.", "method": {"program": "PySCF 2.15.1, in Gaussian basis sets with density fitting. Elements beyond Kr have scalar-relativistic core potentials, and lighter ones no relativity.", "search": "The learned potential OrbMol-v2 searched each molecule's shapes, conformers and spins. It sought the path from random guesses with the bonds half made, and by drawing the free molecules together, and followed each saddle down on both sides. Isomers of one complex are taken to interconvert freely.", "structures": "The lowest few forms of each molecule and the lowest path's saddles were relaxed in ωB97X-D3(BJ), in def2-TZVP with def2-SVP on C and H. So were that path's intermediates, and the reactants' complex and the deepest one where the potential binds them by over 34 kJ/mol, in one whole spin. That functional also gave the harmonic vibrations (by finite differences), the dipoles, the Mayer bond orders and the Hirshfeld charges, whose free atoms are spherical, spin-restricted Hartree–Fock ones.", "energies": "Single points on those structures in def2-TZVPD, with no counterpoise correction. ωB97M-V is the main method, and each molecule has the spin that is lowest in it. Open shells are unrestricted, and so is a singlet saddle, pair's complex or molecule with a partly filled d shell, where ωB97X-D3(BJ) finds that lower. Those states were tested for stability only in that functional, from which the others start. The d⁰ molecules of Cr, Ru and Os were tested too, unless a doubt says otherwise, but are taken as open shells only where all four functionals prefer that by 8 kJ/mol or more, since exact exchange favours it. Other singlet molecules are restricted and untested. r²SCAN has no exact exchange, and usually puts barriers too low. Spin–orbit coupling is left out, but for the levels of free O, OH and halogen atoms, which are from separate first-order PBE0 runs in our DFT code.", "CCSD(T)": "On restricted Hartree–Fock orbitals with a frozen core, in def2-TZVPP, plus MP2's change on going to def2-QZVPP. It isn't extrapolated to a complete basis. Transition metals' outer s and p shells, and the d shells of Ga to Br and In to I, are correlated in these valence bases with no counterpoise correction, which overbinds their saddles and complexes (by up to 26 kJ/mol, or 39%, in a few tests in MP2).", "thermal_terms": "Ideal gases at 1 bar, of rigid rotors with unscaled harmonic vibrations, each in one conformer. The entropy of modes under about 100 cm⁻¹ is damped by Grimme's formula. All the methods share these terms.", "rates": "Transition-state theory from the free reactants over each saddle, with Eckart's tunnelling. That is in series with their meeting, as hard spheres 5 Å across, and with the products' parting, by detailed balance with such a meeting (or for a single product, with its falling apart at kT/h). They're forward rates, in the limit of high pressure, with any complex in a steady state. An error of 10 kJ/mol changes one eightfold at 300 °C. The shared entropies' error can be tenfold too, and isn't in the spread."}, "known_errors": ["Against measurements on small molecules, ωB97M-V missed three of our five marks. Its reaction enthalpies are off by 7 kJ/mol on average (8%) in 27 cases with no transition metal, which passed, and by 20 (24%) in 14 with one, which missed. Its 16 rates of abstraction are off threefold on average, which passed. Its 12 other rates are off twentyfold, and their changes between like cases by 106%, which missed. The worst are its only two of transition metals: Ti(NMe2)4 with NH3 is ten million times too slow, for no known reason, and Fe(CO)4 with H2, which changes spin, 20,000 times too fast. Its 20 activation energies are off by 7 kJ/mol (42%), which missed. In that order CCSD(T), which lacks that Ti case, is off by 6%, 16%, elevenfold, eightfold and 21%. Four more cases have no calculated rate. Nearly all the rates are of silanes and germanes, and none is of Mo, W, Ru, Rh or Ir, nor of an exchange between centres, a silylation, an addition to an oxo or a transfer of O.", "In 47 random cases with a rate, most of them small, a separate search from other random starts gave one over ten times higher in 1 (2%), by 300,000 times, and over ten times lower in 2.", "DFT refines only the potential's lowest saddle for a stage, unless that fails. "], "molecules": {"SiHCl2CH2CH3": {"spin": "singlet", "reacting_bonds": ["Si–Cl 2.05 Å, order 1.16"], "charges_e": ["Si +0.36"], "dipole_D": 2.12, "symmetry_number": 1}, "Zn(C2H5)2": {"spin": "singlet", "reacting_bonds": ["Zn–C 1.96 Å, order 0.97"], "charges_e": ["Zn +0.48"], "dipole_D": 0.13, "symmetry_number": 2}, "SiHCl(CH2CH3)2": {"spin": "singlet", "reacting_bonds": ["Si–C 1.86 Å, order 1.09"], "charges_e": ["Si +0.36"], "dipole_D": 2.16, "symmetry_number": 1}, "Zn(C2H5)Cl": {"spin": "singlet", "reacting_bonds": ["Zn–Cl 2.11 Å, order 1.02"], "charges_e": ["Zn +0.50"], "dipole_D": 2.61, "symmetry_number": 1}}, "reaction_enthalpy_at_298_K_kJ_mol": {"ωB97M-V": -74.7, "PW6B95-D3(BJ)": -75.0, "PBE0-D3(BJ)": -75.5, "r²SCAN-D4": -73.2, "CCSD(T)": -71.2, "range": "4.3 kJ/mol, 6% of their mean size", "signs": "agree"}, "of_which_zero_point_kJ_mol": 2.9, "reaction_entropy_at_298_K_J_mol_K": -4.1, "ωB97M-V_reaction_free_energy_at_1_bar_kJ_mol": {"100 °C": -73.2, "200 °C": -72.8, "300 °C": -72.4, "400 °C": -72.0}, "paths": [{"whole_spin": "singlet", "tries": 208, "path": "The lowest found. A lower one may exist.", "stages": [{"saddle_between": "the reactants' complex and the products' complex, by descents on the potential, whose saddle is like this one", "imaginary_mode_cm-1": "206i", "enthalpy_over_the_free_reactants_at_298_K_kJ_mol": {"ωB97M-V": 85.9, "PW6B95-D3(BJ)": 77.1, "PBE0-D3(BJ)": 79.4, "r²SCAN-D4": 78.8, "range": "8.8 kJ/mol, 11% of their mean size", "signs": "agree"}, "of_which_zero_point_kJ_mol": 2.6, "entropy_at_298_K_J_mol_K": -193.9, "parting": ["Si–Cl 2.19 Å, order 0.84", "Zn–C 2.11 Å, order 0.51"], "forming": ["Si–C 2.29 Å, order 0.56", "Zn–Cl 2.56 Å, order 0.31"], "other_bonds_between_the_two": ["Si–Zn 2.68 Å, order 0.12", "Cl–Zn 2.57 Å, order 0.27"], "charge_on_the_first_reactants_atoms_e": -0.09, "structure_Å": "C 0.00 0.00 0.00; H 0.05 -0.40 -1.03; H 0.98 -0.16 0.47; H -0.73 -0.62 0.55; C -0.39 1.48 0.01; H -1.41 1.61 -0.39; H -0.40 1.89 1.03; Si 0.73 2.51 -1.10; H 0.67 1.68 -2.33; Cl 2.53 2.30 0.06; Cl -0.29 4.38 -0.59; Zn 2.24 4.70 -0.80; C 3.20 6.07 0.21; H 2.60 6.99 0.20; H 4.15 6.31 -0.31; C 3.49 5.64 1.66; H 2.56 5.42 2.21; H 4.11 4.72 1.70; H 4.03 6.41 2.23; C 1.85 3.77 -2.66; H 2.11 4.84 -2.87; H 0.90 3.70 -3.22; C 2.94 2.89 -3.25; H 3.91 3.08 -2.76; H 3.08 3.05 -4.33; H 2.72 1.82 -3.11"}], "lowest_complexes_found": [{"what": "the products' complex", "enthalpy_over_the_free_reactants_at_298_K_kJ_mol": {"ωB97M-V": -103.4, "PW6B95-D3(BJ)": -104.0, "PBE0-D3(BJ)": -104.8, "r²SCAN-D4": -101.5, "range": "3.3 kJ/mol, 3% of their mean size", "signs": "agree"}, "entropy_at_298_K_J_mol_K": -172.7, "parting": ["Si–Cl 3.86 Å, order 0.00", "Zn–C 3.82 Å, order 0.00"], "forming": ["Si–C 1.86 Å, order 1.11", "Zn–Cl 2.14 Å, order 0.93"], "other_bonds_between_the_two": ["Cl–Zn 2.73 Å, order 0.19"], "charge_on_the_first_reactants_atoms_e": -0.18}]}], "rates": {"°C": [100, 200, 300, 400], "log10_rate_constant_cm3_per_molecule_and_s": {"ωB97M-V": [-28.6, -26.0, -24.2, -22.9], "PW6B95-D3(BJ)": [-27.4, -25.0, -23.4, -22.2], "PBE0-D3(BJ)": [-27.7, -25.2, -23.6, -22.4], "r²SCAN-D4": [-27.6, -25.2, -23.5, -22.4], "range": [1.2, 1.0, 0.8, 0.7]}, "ωB97M-V_log10_chance_per_collision": [-19.1, -16.4, -14.7, -13.5], "ωB97M-V_limited_at_300_°C_by": "a saddle", "ωB97M-V_tunnelling_factor_at_the_highest_saddle": [1.0, 1.0, 1.0, 1.0]}, "run_times": ["search over shapes, conformers and spins, with the learned potential OrbMol-v2, 4 runs (9 to 17 atoms): 19 to 50 s each on 4 vCPUs (AMD EPYC).", "ωB97X-D3(BJ) relaxations and vibrations, and single points in four functionals, in PySCF, 3 runs (11 to 17 atoms): 283 to 886 s each on 8 vCPUs (AMD EPYC).", "ωB97X-D3(BJ) relaxations and vibrations, and single points in four functionals, in PySCF (9 atoms): 205 s on 4 vCPUs (AMD EPYC).", "search for a reaction's path, with the learned potential OrbMol-v2, 2 runs (26 atoms): 1,016 to 1,086 s each on 16 vCPUs (AMD EPYC).", "ωB97X-D3(BJ) saddle search and vibrations, and single points in four functionals, in PySCF (26 atoms): 3,104 s on 16 vCPUs (AMD EPYC).", "ωB97X-D3(BJ) relaxation of a complex, its vibrations, and single points in four functionals, in PySCF (26 atoms): 3,252 s on 16 vCPUs (Intel Xeon).", "CCSD(T) in a triple-zeta basis, and MP2 in that and a quadruple-zeta one, in PySCF, 2 runs (9 to 11 atoms): 350 to 360 s each on 8 vCPUs (AMD EPYC).", "CCSD(T) in a triple-zeta basis, and MP2 in that and a quadruple-zeta one, in PySCF, 2 runs (15 to 17 atoms): 1,568 to 1,582 s each on 16 vCPUs (AMD EPYC)."]}